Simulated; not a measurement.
{"material": "P6/mmm ScB₂(11-20) on Pmc2₁ InGaN₂(110) [wurtzite (10-10)]", "family": "metals on semiconductors and insulators", "design": {"substrate": "InGaN2", "film": "ScB2", "fit": 1}, "method": "One abrupt interface between two stoichiometric slabs in vacuum, at 0 K, with the film strained to the substrate. Indices are on the axes of each space group's standard setting. Each crystal was relaxed beforehand in r²SCAN+rVV10 in VASP. The learned potential PET-MAD ranked its faces and endings, and with D3 chose the arrangement, and but for magnetic metals and some other magnets set the film's thinning and inner displacements and each slab's far face, which DFT holds as they are. r²SCAN+rVV10 in our DFT code (PAW, 480 eV, dipole correction) relaxed up to 6 Å on each side of the interface, and the same atoms of each slab alone, for up to three pairs of endings. The values are those of the pair with the highest work of separation less the cost of its two cuts, which is the potential's less what the bare slabs gain in DFT. Band edges are those of the unstrained bulk crystals in HSE06, plus any spin–orbit shift from r²SCAN in VASP, lined up by the atoms' potentials in each slab's middle, and followed to the interface along any field there.", "check_against_measurements": {"summary": "The barriers were compared with published measurements on 249 pairs, whatever face was measured and with a pair's two barriers related by its measured gap, and were 0.45 eV off for electrons and 0.53 for holes (root mean square), with the largest misses on wide gaps. Their differences between two substrates under one metal beat predicting none, though for electrons only narrowly without the gaps of over 5 eV, but those between two metals on one substrate didn't: they were 0.44 eV off against 0.38, though 70% of those measured at 0.2 eV or more had the right sign. The works were compared with those of 62 pairs, mostly from liquid drops on ceramics or glass and then raised by 28% (the median by which the solid metals' calculated surface energies exceed their liquids' measured surface tensions), and were 0.76 J/m² too high on average, most of all on nitrides, SiC and diamond, and their differences were worse than predicting none (1.04 against 0.54 J/m²). The dipole is unchecked. Where two metals' barriers were calculated to differ by 0.65 eV or more, the measured difference was typically a third of that, so a ranking of metals is the calculation's, and may not hold in real contacts. The 25 electron barriers that were calculated at 0.6 eV or less, with 1.5 eV or more for holes, were 0.5 eV too low on average. About a fifth of the library was added after this comparison: most of its magnets, ordered alloys and semimetals, every crystal of over 24 atoms, and those with Pr, Nd or a noble gas. Eleven electron barriers with those metals, seven of them Cr's, were then 0.77 eV off, or 0.43 without Cr on BN, which was 2.2 eV too low. Three more were stopped unfinished.", "properties": {"electron barrier": {"bar": "missed, with an error in a change of substrate of 0.63 eV, against a bar of 0.40 and 1.31 for predicting no change", "least_change_taken_as_resolved": "0.65 eV"}, "hole barrier": {"bar": "missed, with an error in a change of substrate of 0.80 eV, against a bar of 0.40 and 1.71 for predicting no change", "least_change_taken_as_resolved": "0.8 eV"}}, "failed": {"a barrier's change between two metals on one substrate": "an error of 0.44 eV, against a bar of 0.40 and 0.38 for predicting no change", "work of separation": "an error in a change of 1.04 J/m², against a bar of 0.45 and 0.54 for predicting no change"}}, "known_limit": "Against measurements of liquid metals on crystals with a gap, this method's works of separation did worse than predicting no change. They are those of ideal, clean faces, and can be many times the measured ones, above all on diamond, SiC and nitrides.", "warnings": ["InGaN₂ is a small ordered cell, which stands for a crystal whose mixed atoms are usually disordered. Its gap and band edges may differ from a random one's by a few tenths of an eV.", "Nothing tests how far the two crystals would react in time, or whether this interface could be grown. Other faces, endings or oxygen contents can give very different values."], "caution": "Some of these results are doubtful; see the notes after them.", "substrate": {"formula": "InGaN2", "space_group": "Pmc2_1", "lattice_lengths_A": [3.341, 5.848, 5.45], "face": "(110)", "cells_in_the_ending": 1, "outer_planes_before_relaxing": "InGaN₂, InGaN₂ at 1.0 Å, InGaN₂ at 3.0 Å", "on_the_relaxed_bare_face": "each element's outermost atom lies at a depth of 0.0 Å for N, 0.1 Å for In and 0.4 Å for Ga", "hse06_gap_eV": 1.59, "r2scan_rvv10_gap_without_spin_orbit_coupling_eV": 0.82, "spin_orbit_coupling_included": true, "bare_ionisation_energy_eV": 5.95, "bare_electron_affinity_eV": 4.36}, "film": {"formula": "ScB2", "space_group": "P6/mmm", "lattice_lengths_A": [3.143, 3.143, 3.53], "face": "(11-20)", "cells_in_the_ending": 1, "outer_planes_before_relaxing": "ScB₂, ScB₂ at 1.6 Å", "on_the_relaxed_bare_face": "each element's outermost atom lies at a depth of 0.0 Å for Sc and 0.3 Å for B", "note": "The lattice lengths are the unstrained crystal's, and the bare levels the strained film's.", "bare_work_function_eV": 3.8}, "fit": "2 cells of ScB₂(11-20) on 1 of InGaN₂(110), with [1-100] along [001], in 36.7 Å² and 112 atoms; the film is strained by +0.1% and −4.6% in the plane and +0.7% along its normal", "values": {"electron_barrier_eV": -0.67, "hole_barrier_eV": 2.26, "work_of_separation_J_per_m2": 3.32, "shortest_distance_across_A": 1.59, "interface_dipole_eV": 0.11}, "standard_errors": {"electron_barrier_eV": 0.67, "hole_barrier_eV": 0.67, "interface_dipole_eV": 0.67}, "definitions": {"electron_barrier_eV": "The substrate's conduction edge less the Fermi level.", "hole_barrier_eV": "The Fermi level less the substrate's valence edge.", "work_of_separation_J_per_m2": "The energy to part the interface into two relaxed slabs, with the film still strained.", "shortest_distance_across_A": "The shortest distance between an atom of the substrate and one of the film.", "interface_dipole_eV": "How far joining raises the film's levels against the substrate's, from where a common vacuum level puts them.", "standard_errors": "Rough allowances for tied endings, a field in a slab, charge in r²SCAN's bands or a semimetal's gap on the k-mesh. They aren't statistical, and leave out the method's own error."}, "search": ["the learned potential PET-MAD, with D3's dispersion, relaxed 32 placings, and has a work of separation of 3.61 J/m² for this one", "InGaN₂ ends, before relaxing and in one cell of its face, in InGaN₂, InGaN₂ at 1.0 Å, InGaN₂ at 3.0 Å", "ScB₂ ends, before relaxing and in one cell of its face, in ScB₂, ScB₂ at 1.6 Å", "InGaN₂'s indices are on its ordered cell's axes, and its (110) is the (10-10) face of its parent wurtzite"], "other_endings": [], "bonding": "shortest distance across 1.59 Å (B–N, the film's atom first); contacts within 1.17 times their covalent radii and 0.7 Å of both atoms' shortest: B–N 5.4 per nm² at 1.59–1.60 Å, B–Ga 2.7 per nm² at 2.04 Å, B–In 2.7 per nm² at 2.18 Å, Sc–In 2.7 per nm² at 3.07 Å", "structure": {"cell_A": [[5.45, 0.0, 0.0], [0.0, 6.736, 0.0], [0.0, 0.0, 48.0]], "symbols": "N In Ga N N Ga In N N In Ga N N Ga In N N In Ga N N Ga In N N In Ga N N Ga In N N In Ga N N Ga In N N In Ga N N Ga In N N In Ga N N Ga In N N In Ga N N Ga In N Sc B B Sc B B Sc B B Sc B B Sc B B Sc B B Sc B B Sc B B Sc B B Sc B B Sc B B Sc B B Sc B B Sc B B Sc B B Sc B B", "substrate_atoms": 64, "positions_from_the_learned_potential_A": [[4.9, 2.8, 6.95], [2.86, 2.74, 7.04], [2.87, 6.05, 7.27], [4.65, 5.94, 6.93], [1.91, 4.49, 7.75], [5.41, 4.43, 7.78], [5.43, 0.95, 7.78], [2.13, 0.94, 7.93], [4.9, 4.47, 9.76], [2.73, 4.39, 9.81], [2.75, 0.98, 9.86], [4.67, 0.87, 9.84], [1.94, 6.16, 10.68], [5.44, 6.08, 10.73], [5.43, 2.64, 10.75], [2.16, 2.58, 10.81], [4.9, 6.12, 12.64], [2.73, 6.06, 12.67], [2.73, 2.63, 12.71], [4.68, 2.55, 12.76], [1.95, 1.09, 13.59], [0.01, 1.0, 13.64], [0.0, 4.31, 13.67], [2.17, 4.25, 13.71], [4.9, 1.04, 15.54], [2.73, 0.98, 15.57], [2.73, 4.29, 15.61], [4.68, 4.2, 15.66], [1.95, 2.75, 16.49], [0.01, 2.66, 16.54], [0.0, 5.96, 16.58], [2.17, 5.91, 16.61], [4.9, 2.7, 18.44], [2.73, 2.64, 18.47], [2.73, 5.95, 18.51], [4.68, 5.86, 18.56], [1.95, 4.4, 19.39], [0.01, 4.32, 19.44], [0.0, 0.88, 19.48], [2.17, 0.83, 19.51], [4.9, 4.36, 21.34], [2.73, 4.3, 21.37], [2.73, 0.87, 21.41], [4.68, 0.78, 21.46], [1.95, 6.06, 22.29], [0.01, 5.97, 22.34], [0.0, 2.54, 22.38], [2.17, 2.49, 22.41], [4.89, 6.01, 24.24], [2.72, 5.95, 24.28], [2.73, 2.54, 24.3], [4.66, 2.46, 24.34], [1.94, 1.0, 25.24], [5.44, 0.9, 25.15], [0.03, 4.2, 25.2], [2.18, 4.14, 25.43], [4.84, 0.97, 27.0], [2.66, 0.9, 27.22], [2.75, 4.16, 27.3], [4.69, 4.09, 27.17], [2.22, 2.64, 28.54], [5.16, 2.5, 28.12], [5.2, 5.92, 28.06], [2.31, 5.78, 28.51], [3.87, 4.21, 41.07], [1.95, 5.9, 40.82], [0.32, 5.9, 40.82], [1.14, 4.21, 39.33], [4.75, 5.9, 39.42], [2.97, 5.89, 39.42], [3.86, 4.21, 37.83], [2.05, 5.89, 37.8], [0.22, 5.9, 37.8], [1.14, 4.21, 36.25], [4.77, 5.9, 36.25], [2.95, 5.9, 36.25], [3.86, 4.21, 34.68], [2.04, 5.89, 34.67], [0.23, 5.9, 34.68], [1.14, 4.21, 33.11], [4.78, 5.89, 33.13], [2.96, 5.89, 33.1], [3.86, 4.2, 31.57], [2.03, 5.89, 31.49], [0.23, 5.9, 31.55], [1.16, 4.2, 29.91], [4.72, 5.91, 30.18], [3.01, 5.86, 29.95], [3.87, 0.84, 41.07], [1.95, 2.53, 40.82], [0.32, 2.53, 40.82], [1.14, 0.84, 39.33], [4.75, 2.53, 39.42], [2.97, 2.53, 39.42], [3.86, 0.84, 37.83], [2.05, 2.53, 37.8], [0.22, 2.53, 37.8], [1.14, 0.84, 36.25], [4.77, 2.53, 36.25], [2.95, 2.53, 36.25], [3.86, 0.84, 34.68], [2.04, 2.53, 34.67], [0.23, 2.53, 34.68], [1.14, 0.84, 33.1], [4.77, 2.53, 33.12], [2.95, 2.53, 33.1], [3.84, 0.85, 31.56], [2.03, 2.53, 31.49], [0.22, 2.52, 31.52], [1.16, 0.86, 29.95], [4.72, 2.51, 30.1], [2.99, 2.56, 29.94]], "relaxed_positions_A": [[4.9, 2.8, 6.95], [2.86, 2.74, 7.04], [2.87, 6.05, 7.27], [4.65, 5.94, 6.93], [1.91, 4.49, 7.75], [5.41, 4.43, 7.78], [5.43, 0.95, 7.78], [2.13, 0.94, 7.93], [4.9, 4.47, 9.76], [2.73, 4.39, 9.81], [2.75, 0.98, 9.86], [4.67, 0.87, 9.84], [1.94, 6.16, 10.68], [5.44, 6.08, 10.73], [5.43, 2.64, 10.75], [2.16, 2.58, 10.81], [4.9, 6.12, 12.64], [2.73, 6.06, 12.67], [2.73, 2.63, 12.71], [4.68, 2.55, 12.76], [1.95, 1.09, 13.59], [0.01, 1.0, 13.64], [0.0, 4.31, 13.67], [2.17, 4.25, 13.71], [4.9, 1.04, 15.54], [2.73, 0.98, 15.57], [2.73, 4.29, 15.61], [4.68, 4.2, 15.66], [1.95, 2.75, 16.49], [0.01, 2.66, 16.54], [0.0, 5.96, 16.58], [2.17, 5.91, 16.61], [4.9, 2.7, 18.44], [2.73, 2.64, 18.47], [2.73, 5.95, 18.51], [4.68, 5.86, 18.56], [1.95, 4.4, 19.39], [0.01, 4.32, 19.44], [0.0, 0.88, 19.48], [2.17, 0.83, 19.51], [4.9, 4.36, 21.34], [2.73, 4.3, 21.37], [2.73, 0.87, 21.41], [4.68, 0.78, 21.46], [1.95, 6.06, 22.29], [0.01, 5.97, 22.34], [0.0, 2.54, 22.38], [2.17, 2.49, 22.41], [4.88, 6.01, 24.22], [2.71, 5.95, 24.3], [2.72, 2.53, 24.32], [4.65, 2.46, 24.33], [1.91, 1.0, 25.23], [5.42, 0.9, 25.15], [0.01, 4.2, 25.22], [2.16, 4.13, 25.44], [4.78, 0.96, 26.97], [2.61, 0.89, 27.24], [2.76, 4.16, 27.33], [4.69, 4.08, 27.17], [2.25, 2.62, 28.59], [5.13, 2.48, 28.12], [5.22, 5.92, 28.06], [2.33, 5.77, 28.55], [3.88, 4.21, 41.12], [1.97, 5.89, 40.87], [0.34, 5.89, 40.87], [1.15, 4.2, 39.39], [4.77, 5.89, 39.47], [2.99, 5.89, 39.48], [3.88, 4.21, 37.88], [2.07, 5.89, 37.85], [0.24, 5.89, 37.85], [1.15, 4.2, 36.3], [4.79, 5.89, 36.3], [2.97, 5.89, 36.3], [3.88, 4.2, 34.71], [2.06, 5.89, 34.72], [0.25, 5.89, 34.73], [1.16, 4.21, 33.14], [4.8, 5.89, 33.16], [2.98, 5.89, 33.13], [3.87, 4.2, 31.6], [2.05, 5.89, 31.52], [0.25, 5.89, 31.58], [1.19, 4.2, 29.93], [4.74, 5.89, 30.2], [3.04, 5.86, 29.98], [3.88, 0.84, 41.12], [1.97, 2.52, 40.87], [0.34, 2.52, 40.87], [1.15, 0.84, 39.39], [4.77, 2.52, 39.47], [2.99, 2.52, 39.48], [3.88, 0.84, 37.88], [2.07, 2.52, 37.85], [0.24, 2.52, 37.85], [1.15, 0.84, 36.3], [4.79, 2.52, 36.3], [2.97, 2.52, 36.3], [3.88, 0.84, 34.71], [2.06, 2.52, 34.72], [0.25, 2.52, 34.72], [1.16, 0.84, 33.14], [4.8, 2.52, 33.15], [2.97, 2.52, 33.13], [3.86, 0.84, 31.59], [2.05, 2.52, 31.52], [0.25, 2.52, 31.55], [1.2, 0.85, 29.96], [4.74, 2.51, 30.12], [3.03, 2.55, 29.98]], "largest_force_eV_per_A": 0.04}, "notes_on_the_results": {"warnings": ["The Fermi level has reached r²SCAN's own conduction band, whose carriers hold it back, so the barriers are less sure. The edges are read just behind the relaxed atoms.", "A negative barrier's size isn't reliable, since the edges were corrected after the charge had settled, and the k-mesh misses the band's extremum. It means that there is little or no barrier, and that the other is about the gap."]}, "run_times": ["structure search with the learned potential PET-MAD and D3 (112 atoms): 197 s on 16 vCPUs (AMD EPYC).", "r²SCAN+rVV10 potentials and edges of a bulk crystal in our DFT code (8 atoms): 4 s on 16 vCPUs (AMD EPYC).", "HSE06 band edges of a bulk crystal in our DFT code (8 atoms): 22 s on 16 vCPUs (AMD EPYC).", "r²SCAN+rVV10 relaxation of a slab in our DFT code, 3 runs (48 to 112 atoms): 88 to 425 s each on 16 vCPUs (Intel Xeon).", "r²SCAN+rVV10 single point of a slab in our DFT code, 3 runs (48 to 112 atoms): 29 to 267 s each on 16 vCPUs (Intel Xeon)."]}